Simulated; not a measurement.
{"title": "Diffusion of Cr through Mo₂C, as an interstitial", "series": ["Cr in conducting carbides, between the sites", "Guests in Mo₂C, between the sites"], "method": "Plane-wave PAW DFT in our DFT code, in a neutral periodic cell of the ideal crystal, of fixed size, at 0 K, with no zero-point energy or spin–orbit coupling. The learned potential PET-OMat-S 1.0 proposed starting structures, and gives none of the values. r²SCAN relaxed them with quicker settings: a 2×2×2 k-mesh, a smearing of 0.2 eV, coarser grids, larger cores for a host's late metals, and plane waves that fade out around 390 eV. r²SCAN's energies are single points at those structures, on a 6×6×5 mesh (interpolated from a coarser one) with that cutoff at 510 eV and a search for lower electronic and magnetic states, and are extrapolated from a smearing of 0.1 eV to none. PBEsol, RPBE and optB86b-vdW gave single points on the coarse mesh, with spin only where r²SCAN has moments and with those structures stretched to each one's own lattice, and take r²SCAN's correction for the mesh.", "search": "The potential found 21 forms and tried 86 paths between them. r²SCAN then made 30 relaxations, screened the saddles that could matter by single points, and made 28 climbing-image elastic bands, from bent starts. No saddle's vibrations were calculated. The search lets the guest push out a host atom that stays near, but adds no other defect to the ideal crystal. This is diffusion through the perfect lattice, while in a real film grain boundaries are often much faster.", "definitions": "The migration barrier is the highest saddle of the lowest path found on which the guest can travel without end, over the defect's lowest form. The highest saddle over the guest's own element is the solution energy plus the barrier. The guest comes from body-centred cubic Cr, begun antiferromagnetic, whose atoms' moments, in μB, are 2.5 in r²SCAN, 0.0 in PBEsol, 1.4 in RPBE and 0.8 in optB86b-vdW. The host's formation energy takes its carbon from diamond. A relaxation volume is by how much the defect would swell the crystal at a fixed shape (which the bulk modulus also assumes), and directions are on the conventional cell's three axes.", "known_errors": "Interstitials' barriers in compounds haven't been checked against measurements. In tests, a final mesh 1.6 times as dense moved 9 barriers by 0.01 eV on average (0.4% of their size, and 0.03 eV at most), and 21 vacancies' formation energies by 0.03 eV on average (1.4% of their size, and 0.13 eV at most). Cells of twice the size moved 14 barriers by 0.09 eV on average (3.0% of their size, and 0.39 eV at most), and 12 vacancies' formation energies by 0.07 eV on average (2.3% of their size, and 0.29 eV at most). VASP in our DFT code's place moved 7 barriers by 0.01 eV on average (0.3% of their size, and 0.02 eV at most), and 4 vacancies' formation energies by 0.01 eV on average (0.3% of their size, and 0.02 eV at most). The search can miss a lower path or form. Of 53 routes that a test searched again, twice as hard and with other potentials, 4 ended with a saddle or a resting form over 0.1 eV lower, and 2 with one that much higher, by up to 23% of the barrier. ", "host": {"name": "Mo₂C", "structure": "anti-α-PbO₂ type", "space_group": "Pbcn (60)", "r²SCAN lattice constants, Å": [4.725, 6.052, 5.209], "r²SCAN bulk modulus, GPa": 308, "supercell": "144 sites, at least 12.05 Å from their images", "formation energy, eV per atom": {"r²SCAN": -0.17, "PBEsol": -0.2, "RPBE": -0.18, "optB86b-vdW": -0.19}, "r²SCAN mean Bader charges, e": {"Mo": 0.8, "C": -1.61}, "r²SCAN chemical potentials, in eV from the pure elements'": {"Mo-rich": {"Mo": 0.0, "C": -0.51}, "C-rich": {"Mo": -0.25, "C": 0.0}}}, "values": {"migration barrier, eV": {"r²SCAN": 0.87, "PBEsol": 0.96, "RPBE": 0.82, "optB86b-vdW": 0.93}, "solution energy, eV": {"r²SCAN": 4.48, "PBEsol": 4.19, "RPBE": 4.23, "optB86b-vdW": 4.05}, "highest saddle over the guest's own element, eV": {"r²SCAN": 5.35, "PBEsol": 5.15, "RPBE": 5.05, "optB86b-vdW": 4.98}, "directions": "That barrier is for travel along [0 0 1] or any equivalent.", "migration barrier in all three dimensions, eV": {"r²SCAN": 1.22, "PBEsol": 1.44, "RPBE": 1.26, "optB86b-vdW": 1.35}, "agreement": "r²SCAN, PBEsol, RPBE and optB86b-vdW put the migration barrier from 0.82 to 0.96 eV, a spread of 16% of r²SCAN's value."}, "rates": {"about": "Each is log₁₀ of a rate in s⁻¹, as ν exp(−E/kT) with that functional's energy. ν is 4.3 THz, the frequency in a sine-shaped well of the limiting hop's r²SCAN height, length and mass. That leaves out the entropy and the number of equivalent hops, which can add two or more decades, and an error of 0.1 eV is 0.75 decades at 400 °C.", "one interstitial's passages over the highest saddle": {"100 °C": {"r²SCAN": 0.9, "PBEsol": -0.3, "RPBE": 1.5, "optB86b-vdW": 0.1}, "400 °C": {"r²SCAN": 6.1, "PBEsol": 5.4, "RPBE": 6.5, "optB86b-vdW": 5.7}, "800 °C": {"r²SCAN": 8.5, "PBEsol": 8.1, "RPBE": 8.8, "optB86b-vdW": 8.3}}}, "the lowest form, in r²SCAN": {"form": "The guest lies off the sites, 1.41 Å from the nearest. Empty or shared site: Mo (1.4 Å from the guest). An atom of Mo lies off the sites, 2.16 Å from the guest.", "guest's nearest atoms' distances, Å": {"C": [2.13, 2.27, 2.28, 2.62], "Mo": [2.16, 2.3, 2.4, 2.51, 2.54]}, "guest's Bader charge, e": 0.54, "guest's Bader volume, Å³": 9.2, "guest's moment, μB": 0.0, "relaxation volume, Å³": 11.2, "atoms around the guest (x y z from it, Å)": "C 2.02 0.54 0.39; Mo 1.51 -1.35 -0.75; C -0.17 -2.23 0.43; C -0.15 -0.83 -2.12; Mo -1.56 0.70 -1.53; Mo -1.57 -0.97 1.54; Mo 1.02 2.25 -0.42; Mo 0.96 0.67 2.26; C -2.51 0.64 0.40; Mo -1.36 2.13 1.30; Mo -1.36 -2.31 -1.27; C -0.18 -0.88 3.10; Mo 0.97 0.65 -3.05; Mo 1.00 -2.34 2.14"}, "the highest saddle, in r²SCAN": {"on a hop in which": "the guest moves 1.92 Å", "guest's nearest atoms' distances, Å": {"Mo": [2.13, 2.2, 2.26, 2.62], "C": [2.15, 2.38, 2.75]}, "guest's Bader charge, e": 0.38, "guest's Bader volume, Å³": 10.2, "guest's moment, μB": 0.0, "relaxation volume, Å³": 14.3, "atoms around the guest (x y z from it, Å)": "Mo 1.12 1.29 -1.28; C 1.86 0.74 0.79; Mo -1.99 -0.95 -0.05; Mo 0.77 -0.85 1.95; C -0.43 -2.22 0.76; Mo 0.77 -2.30 -0.97; C 1.90 -0.69 -1.86; Mo -1.65 2.26 -0.14; Mo 0.74 2.30 1.63; Mo -1.63 0.75 2.44; C -2.91 0.77 0.78; C -0.52 2.40 -1.92; Mo 3.05 -0.72 -0.11; Mo -1.60 0.74 -2.71"}, "path": {"about": "Energies here are r²SCAN's with the quicker settings, over form A, which is the lowest with the final ones. These hops can be repeated without end, and each round advances the guest by 2.6 Å along [0 0 1] on average.", "forms": {"A": {"energy, eV": 0.0, "form": "The guest lies off the sites, 1.41 Å from the nearest. Empty or shared site: Mo (1.4 Å from the guest). An atom of Mo lies off the sites, 2.16 Å from the guest."}, "B": {"energy, eV": 0.12, "form": "The guest lies off the sites, 1.62 Å from the nearest."}, "C": {"energy, eV": 0.12, "form": "The guest lies off the sites, 2.02 Å from the nearest."}, "D": {"energy, eV": 0.38, "form": "The guest lies off the sites, 1.38 Å from the nearest. Empty or shared site: Mo (1.4 Å from the guest). An atom of Mo (2.2 Å from the guest) lies off the sites, 2.07 Å from an atom of C."}, "E": {"energy, eV": 0.06, "form": "The guest lies off the sites, 1.6 Å from the nearest."}}, "hops": [{"from": "A", "to": "B", "in which": "the guest moves 0.57 Å", "top, eV": 0.14}, {"from": "B", "to": "C", "in which": "the guest moves 0.69 Å", "top, eV": 0.21}, {"from": "C", "to": "D", "in which": "the guest moves 1.92 Å", "top, eV": 0.86}, {"from": "D", "to": "E", "in which": "the guest moves 0.7 Å", "top, eV": 0.39}, {"from": "E", "to": "C", "in which": "the guest moves 0.92 Å", "top, eV": 0.21}, {"from": "C", "to": "B", "in which": "the guest moves 0.69 Å", "top, eV": 0.21}, {"from": "B", "to": "A", "in which": "the guest moves 0.57 Å", "top, eV": 0.14}]}, "run_times": ["r²SCAN relaxation of the perfect supercell, in our DFT code (144 atoms): 133 s on 16 vCPUs (AMD EPYC).", "r²SCAN single points at the full cutoff, on the fine mesh with a search for lower electronic states, and on the coarse mesh, in our DFT code (144 atoms): 819 s on 32 vCPUs (AMD EPYC).", "single points in PBEsol, RPBE, optB86b-vdW, in our DFT code (144 atoms): 348 s on 8 vCPUs (AMD EPYC).", "relaxations of a reference crystal or molecule in each functional, in our DFT code, 8 runs (1 to 12 atoms): 5 to 75 s each on 8 vCPUs (AMD EPYC).", "a search for forms and paths with the learned potential PET-OMat-S 1.0, which only proposes structures (145 atoms): 1,778 s on 8 vCPUs (Intel Xeon).", "a stretch of the search for the lowest path, which is many r²SCAN relaxations and elastic bands, in our DFT code (145 atoms): 2,693 s on one H100.", "r²SCAN single points at the full cutoff, on the fine mesh with a search for lower electronic states, and on the coarse mesh, in our DFT code, 5 runs (145 atoms): 42 to 59 s each on one H100.", "single points in PBEsol, RPBE, optB86b-vdW, in our DFT code (145 atoms): 39 s on one H100."]}